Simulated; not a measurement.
{"property": "segregation of a dopant, solute or vacancy to a planar fault", "host": "BN", "host_structure": "zinc-blende", "fault": "intrinsic stacking fault on (1 1 1)", "guest": "a vacancy of N, at a charge of +1", "series": ["Guests on sites of N at the intrinsic stacking fault on (1 1 1) in zinc-blende BN"], "definition": "A segregation energy is that of the cell with the guest at a site, less that with it at the reference, 10.7 Å from the fault's middle. A negative one means that the fault binds the guest. The cell has a uniform background of opposite charge, and no free carriers. The record is for this charge alone, which needn't be the stable one. The fault is polar: in r²SCAN an electron's potential energy steps by +0.083 eV across it, as the height rises towards the cation face. So a positive guest lies 0.083 eV higher anywhere below the fault, until free carriers screen the step. Its energies are shifted to count from the crystal on the other side, with the repeated cell's own field taken out. Every method takes r²SCAN's step, so they agree more than they otherwise would.", "method": "r²SCAN, with plane waves and PAW, in a fixed periodic cell of 264 sites, in which the faults lie 23 Å apart and the guest 8.8 Å from its images. The learned potential PET-MAD, which knows no charge, relaxed 18 starts, with the guest or its neighbours pushed off each site. r²SCAN relaxed every atom, from each ideal site, shaken and without symmetry. The plane waves faded out smoothly about a cutoff of 510 eV, with Gaussian smearing of 0.01 eV, and energies are taken to zero width. The k-mesh was 3×3×1, shifted off Γ. The DFT code's search for lower electronic states ran on each final structure, and included magnetic ones. HSE06 and PBEsol repeated the main sites as single points on r²SCAN's structures, at 480 and 480 eV. The structures were scaled by 0.999 for PBEsol, which brings the pure host to that functional's own volume. There is no spin–orbit coupling, and no vibration or temperature. Neighbours are listed out to 1.91 Å, or to 1.22 times the nearest one's distance if that is more.", "known_errors": "No segregation energy has been checked against a measurement. Wider or longer cells moved ten guests' energies by 0.003 eV (3%) on average, and at most by 0.019. A search with about three times the starts, and harder shakes, changed one of 32 cases drawn at random by over 0.01 eV: an interstitial H, by 0.08. None of those guests had a lone pair.", "segregation_energy_on_the_site_nearest_the_fault's_middle_eV": {"r2SCAN": 0.226, "HSE06": 0.231, "PBEsol": 0.257}, "agreement": "The methods agree on the sign. They span 0.031, or 13% of their mean size.", "lowest_site_near_the_fault": {"height_ang": 3.93, "segregation_energy_eV": {"r2SCAN": 0.044, "HSE06": 0.036, "PBEsol": 0.051}}, "sites": [{"height_ang": -0.26, "segregation_energy_eV": {"r2SCAN": 0.226, "HSE06": 0.231, "PBEsol": 0.257}, "r2SCAN": {"without_the_guest": {"stacking": "hexagonal", "neighbours_ang": "3 B at 1.566, 1 B at 1.575", "bader_charge_e": -2.26}, "neighbours_ang": "3 B at 1.657, 1 B at 1.677", "gap_on_a_mesh_that_misses_the_band_edges_eV": 4.05}}, {"height_ang": 1.84, "segregation_energy_eV": {"r2SCAN": 0.184, "HSE06": 0.178, "PBEsol": 0.205}, "r2SCAN": {"without_the_guest": {"stacking": "hexagonal", "neighbours_ang": "3 B at 1.564, 1 B at 1.574", "bader_charge_e": -2.26}, "neighbours_ang": "3 B at 1.656, 1 B at 1.666", "gap_on_a_mesh_that_misses_the_band_edges_eV": 4.17}}, {"height_ang": -2.36, "segregation_energy_eV": {"r2SCAN": 0.127}, "r2SCAN": {"without_the_guest": {"stacking": "cubic", "neighbours_ang": "4 B at 1.564", "bader_charge_e": -2.27}, "neighbours_ang": "4 B at 1.661", "gap_on_a_mesh_that_misses_the_band_edges_eV": 4.19}}, {"height_ang": 3.93, "segregation_energy_eV": {"r2SCAN": 0.044, "HSE06": 0.036, "PBEsol": 0.051}, "r2SCAN": {"without_the_guest": {"stacking": "cubic", "neighbours_ang": "4 B at 1.563", "bader_charge_e": -2.26}, "neighbours_ang": "4 B at 1.658", "gap_on_a_mesh_that_misses_the_band_edges_eV": 4.34}}, {"height_ang": 10.18, "segregation_energy_eV": {"r2SCAN": 0.0}, "r2SCAN": {"without_the_guest": {"stacking": "cubic", "neighbours_ang": "4 B at 1.563", "bader_charge_e": -2.26}, "neighbours_ang": "3 B at 1.658, 1 B at 1.663", "gap_on_a_mesh_that_misses_the_band_edges_eV": 4.24}}, {"height_ang": -10.7, "role": "the reference", "stands_at_eV": 0.082, "r2SCAN": {"without_the_guest": {"stacking": "cubic", "neighbours_ang": "4 B at 1.563", "bader_charge_e": -2.26}, "neighbours_ang": "4 B at 1.659", "gap_on_a_mesh_that_misses_the_band_edges_eV": 4.21}}], "clean_fault_r2SCAN": {"energy_mJ_per_m2": 208, "expansion_along_the_normal_ang": 0.037, "volume_for_each_site_ang3": 5.89}, "perfect_crystal_r2SCAN": {"space_group": "F-43m (216)", "unstrained_cell_to_which_the_indices_refer": {"a_ang": 3.61, "b_ang": 3.61, "c_ang": 3.61, "alpha": 90.0, "beta": 90.0, "gamma": 90.0}, "bulk_modulus_at_fixed_shape_and_sites_GPa": 391, "unstrained_gap_eV": 5.0}, "structures_r2SCAN": {"about": "The atoms are those nearest the guest, in Å from it, with z along the fault's normal.", "cell_ang": [[7.657, -4.421, 0.0], [0.0, 8.842, 0.0], [0.0, 0.0, 22.962]], "at_a_height_of_-0.26_ang": ["B 1.349 0.779 0.567", "B 0.000 -1.557 0.567", "B -1.348 0.778 0.567", "B 0.000 0.000 -1.677", "N 1.266 2.196 0.006", "N 2.535 -0.001 0.006", "N -1.268 -2.194 0.006", "N 1.268 -2.194 0.006", "N -2.535 -0.001 0.006", "N -1.266 2.196 0.006", "N 1.267 0.732 -2.080", "N 0.000 -1.463 -2.080", "N -1.267 0.732 -2.080", "N 1.274 0.736 2.092", "N 0.000 -1.472 2.092", "N -1.274 0.736 2.092", "B 0.000 0.000 2.627"], "at_the_reference": ["B -1.351 -0.780 0.561", "B 1.351 -0.780 0.561", "B 0.000 1.560 0.561", "B 0.000 0.000 -1.662", "N 1.267 0.731 -2.063", "N 0.000 -1.463 -2.063", "N -1.267 0.731 -2.063", "N 1.266 2.196 0.007", "N 2.535 -0.001 0.007", "N -1.269 -2.194 0.007", "N 1.269 -2.194 0.007", "N -2.535 -0.001 0.007", "N -1.266 2.196 0.007", "N -1.267 -0.732 2.074", "N 1.267 -0.732 2.074", "N 0.000 1.463 2.074"]}, "run_times": ["r²SCAN relaxation of the perfect crystal, in the DFT code (2 atoms): 6 s on 8 vCPUs (AMD EPYC).", "r²SCAN relaxation of a fault, with single points of it and of the perfect crystal, in the DFT code, 2 runs (22 to 46 atoms): 34 to 106 s each on 16 vCPUs (AMD EPYC).", "a search of a guest's sites and forms on the learned potential PET-MAD (264 atoms): 238 s on 16 vCPUs (AMD EPYC).", "r²SCAN runs of the wide cell without a guest, in the DFT code, 2 runs (264 atoms): 15 to 66 s each on 16 vCPUs (AMD EPYC).", "r²SCAN relaxation and single point of a guest at one site, in the DFT code, 6 runs (263 atoms): 208 to 945 s each on 16 vCPUs (AMD EPYC, Intel Xeon).", "HSE06 single points on r²SCAN's structures, in the DFT code (263 atoms): 68 s on one H100.", "PBEsol search for the perfect crystal's volume, in the DFT code (2 atoms): 4 s on 8 vCPUs (AMD EPYC).", "PBEsol single points on r²SCAN's structures, in the DFT code, 4 runs (263 atoms): 81 to 316 s each on 16 vCPUs (AMD EPYC, AMD EPYC 9755, Intel Xeon)."]}